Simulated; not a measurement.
{"material": "I-42d MgGeAs₂(110) on F-43m AlAs(110)", "family": "junctions of semiconductors and insulators", "design": {"substrate": "AlAs", "film": "MgGeAs2", "fit": 1}, "method": "One abrupt interface between two stoichiometric slabs in vacuum, at 0 K, with the film strained to the substrate. Indices are on the axes of each space group's standard setting. Each crystal was relaxed beforehand in r²SCAN+rVV10 in VASP. The learned potential PET-MAD ranked its faces and endings, and with D3 chose the arrangement, and but for magnetic metals and some other magnets set the film's thinning and inner displacements and each slab's far face, which DFT holds as they are. r²SCAN+rVV10 in our DFT code (PAW, 480 eV, dipole correction) relaxed up to 6 Å on each side of the interface, and the same atoms of each slab alone, for up to three pairs of endings. The values are those of the pair with the highest work of separation less the cost of its two cuts, which is the potential's less what the bare slabs gain in DFT. Band edges are those of the unstrained bulk crystals in HSE06, plus any spin–orbit shift from r²SCAN in VASP, lined up by the atoms' potentials in each slab's middle, and followed to the interface along any field there.", "check_against_measurements": {"summary": "The valence offsets were compared with published measurements on 103 pairs, whatever face was measured, and the conduction offsets on 40, many of them derived from measured gaps. They were 0.91 and 0.93 eV off (root mean square). Half of the valence offsets were within 0.38 eV, but 19 missed by over 1 eV, and the worst by 3.9 eV. Sorted afterwards, those with a face that is said to be made neutral by a partly filled plane, or with a warning of a field, did no better than predicting no change, and those with a gap of over 6 eV were about 1.2 eV off. The work and the dipole are unchecked. About a fifth of the library was added after this comparison: most of its magnets, ordered alloys and semimetals, every crystal of over 24 atoms, and those with Pr, Nd or a noble gas.", "properties": {"valence offset": {"bar": "missed, with a mean error in a change of 0.92 eV, against a bar of 0.35 and 1.76 for predicting no change", "least_change_taken_as_resolved": "0.95 eV"}, "conduction offset": {"bar": "missed, with a mean error in a change of 0.70 eV, against a bar of 0.35 and 1.42 for predicting no change", "least_change_taken_as_resolved": "0.95 eV"}}}, "known_limit": "Our DFT code often warns that a k-mesh, which is shifted off Γ, lacks the crystal's symmetry. For 107 bulk crystals with that warning, the HSE06 gaps were within 0.1 eV of VASP's. Its effect on the slabs is untested.", "warnings": ["Nothing tests how far the two crystals would react in time, or whether this interface could be grown. Other faces, endings or oxygen contents can give very different values."], "substrate": {"formula": "AlAs", "space_group": "F-43m", "lattice_lengths_A": [5.667, 5.667, 5.667], "face": "(110)", "cells_in_the_ending": 1, "outer_planes_before_relaxing": "AlAs, AlAs at 2.0 Å", "on_the_relaxed_bare_face": "each element's outermost atom lies at a depth of 0.0 Å for As and 0.7 Å for Al", "hse06_gap_eV": 1.98, "r2scan_rvv10_gap_without_spin_orbit_coupling_eV": 1.76, "spin_orbit_coupling_included": true, "bare_ionisation_energy_eV": 5.74, "bare_electron_affinity_eV": 3.76}, "film": {"formula": "MgGeAs2", "space_group": "I-42d", "lattice_lengths_A": [5.944, 5.944, 11.071], "face": "(110)", "cells_in_the_ending": 1, "outer_planes_before_relaxing": "MgGeAs₂, MgGeAs₂ at 2.2 Å", "on_the_relaxed_bare_face": "each element's outermost atom lies at a depth of 0.0 Å for As, 0.8 Å for Mg and 0.9 Å for Ge", "note": "The lattice lengths are the unstrained crystal's, and the bare levels the strained film's.", "hse06_gap_eV": 1.51, "r2scan_rvv10_gap_without_spin_orbit_coupling_eV": 1.25, "spin_orbit_coupling_included": true, "bare_ionisation_energy_eV": 5.27, "bare_electron_affinity_eV": 3.75}, "fit": "1 cell of MgGeAs₂(110) on 2 of AlAs(110), with [1-1-1] along [1-1-2], in 45.4 Å² and 80 atoms; the film is strained by +2.4% and −4.7% in the plane and +0.3% along its normal", "values": {"valence_offset_eV": 0.27, "conduction_offset_eV": -0.19, "work_of_separation_J_per_m2": 1.7, "shortest_distance_across_A": 2.41, "interface_dipole_eV": -0.2, "alignment": "straddling (type I), with the lower conduction edge in MgGeAs₂ and the higher valence edge in MgGeAs₂"}, "standard_errors": {}, "definitions": {"valence_offset_eV": "The film's valence edge less the substrate's.", "conduction_offset_eV": "The film's conduction edge less the substrate's.", "work_of_separation_J_per_m2": "The energy to part the interface into two relaxed slabs, with the film still strained.", "shortest_distance_across_A": "The shortest distance between an atom of the substrate and one of the film.", "interface_dipole_eV": "How far joining raises the film's levels against the substrate's, from where a common vacuum level puts them."}, "search": ["the learned potential PET-MAD, with D3's dispersion, relaxed 32 placings, and has a work of separation of 1.69 J/m² for this one", "AlAs ends, before relaxing and in one cell of its face, in AlAs, AlAs at 2.0 Å", "MgGeAs₂ ends, before relaxing and in one cell of its face, in MgGeAs₂, MgGeAs₂ at 2.2 Å"], "other_endings": [], "bonding": "shortest distance across 2.41 Å (As–Al, the film's atom first); contacts within 1.17 times their covalent radii and 0.7 Å of both atoms' shortest: As–Al 4.4 per nm² at 2.41–2.50 Å, Ge–As 2.2 per nm² at 2.47 Å, Mg–As 2.2 per nm² at 2.54 Å", "structure": {"cell_A": [[4.007, 5.667, 0.0], [-4.007, 5.667, 0.0], [0.0, 0.0, 53.76]], "symbols": "Al As Al As Al As Al As Al As Al As Al As Al As Al As Al As Al As Al As Al As Al As Al As Al As Al As Al As As Mg Ge As As Mg Ge As As Mg Ge As As Mg Ge As As Mg Ge As As Mg Ge As As Mg Ge As As Mg Ge As As Mg Ge As As Mg Ge As As Mg Ge As", "substrate_atoms": 36, "positions_from_the_learned_potential_A": [[-0.0, 10.91, 7.67], [2.0, 4.08, 6.99], [2.0, 2.85, 9.11], [-0.0, 1.43, 9.22], [0.0, 11.32, 11.23], [2.0, 4.22, 11.19], [-2.0, 8.5, 13.21], [0.0, 1.42, 13.21], [0.0, 0.0, 15.21], [2.0, 4.25, 15.21], [2.0, 2.83, 17.22], [0.0, 1.42, 17.22], [-0.0, 0.0, 19.23], [2.0, 4.26, 19.19], [2.01, 2.85, 21.19], [0.01, 1.42, 21.25], [3.94, 5.64, 23.24], [1.98, 4.25, 23.15], [-0.0, 5.24, 7.67], [-2.01, 4.08, 6.99], [-2.0, 2.85, 9.11], [-0.0, 7.09, 9.22], [0.0, 5.65, 11.23], [-2.0, 4.22, 11.19], [2.0, 8.5, 13.21], [0.0, 7.08, 13.21], [-0.0, 5.67, 15.21], [-2.0, 4.25, 15.21], [-2.0, 2.83, 17.22], [0.0, 7.08, 17.22], [0.0, 5.66, 19.2], [-2.0, 4.25, 19.23], [2.0, 8.48, 21.22], [-0.02, 7.09, 21.18], [0.07, 5.69, 23.18], [-1.99, 4.27, 23.24], [-0.04, 6.93, 46.77], [2.01, 8.22, 45.97], [-1.84, 8.01, 45.87], [0.15, 1.13, 46.37], [2.0, 4.2, 44.36], [-0.02, 5.8, 44.37], [3.96, 5.62, 44.24], [-2.07, 4.26, 44.06], [-0.08, 1.36, 42.23], [1.98, 2.88, 42.1], [-1.99, 2.83, 42.1], [0.08, 7.05, 42.04], [-1.95, 4.23, 40.12], [-0.02, 0.06, 40.0], [-0.02, 5.68, 40.0], [1.91, 4.23, 39.89], [-0.09, 7.07, 38.01], [-2.02, 2.89, 37.9], [1.99, 2.84, 37.89], [0.06, 1.4, 37.78], [2.06, 4.23, 35.9], [-0.02, 5.73, 35.79], [3.99, 5.68, 35.79], [-2.1, 4.23, 35.67], [-0.09, 1.4, 33.79], [1.99, 2.89, 33.68], [1.99, 8.51, 33.68], [0.06, 7.07, 33.57], [-1.95, 4.23, 31.68], [-0.02, 0.06, 31.57], [-0.02, 5.68, 31.57], [1.91, 4.23, 31.46], [-0.08, 7.08, 29.59], [-2.01, 2.9, 29.44], [1.99, 2.84, 29.47], [0.06, 1.38, 29.31], [2.04, 4.25, 27.5], [-0.02, 5.75, 27.38], [-0.0, 11.31, 27.31], [-2.06, 4.21, 27.2], [-0.07, 1.39, 25.29], [2.04, 2.89, 25.3], [1.92, 8.47, 25.22], [0.04, 7.02, 25.19]], "relaxed_positions_A": [[-0.0, 10.91, 7.67], [2.0, 4.08, 6.99], [2.0, 2.85, 9.11], [-0.0, 1.43, 9.22], [0.0, 11.32, 11.23], [2.0, 4.22, 11.19], [-2.0, 8.5, 13.21], [0.0, 1.42, 13.21], [0.0, 0.0, 15.21], [2.0, 4.25, 15.21], [2.0, 2.83, 17.22], [0.0, 1.42, 17.22], [-0.0, 0.0, 19.23], [2.0, 4.26, 19.19], [2.01, 2.85, 21.19], [0.01, 1.42, 21.25], [3.94, 5.64, 23.24], [1.98, 4.25, 23.15], [-0.0, 5.24, 7.67], [-2.01, 4.08, 6.99], [-2.0, 2.85, 9.11], [-0.0, 7.09, 9.22], [0.0, 5.65, 11.23], [-2.0, 4.22, 11.19], [2.0, 8.5, 13.21], [0.0, 7.08, 13.21], [0.0, 5.67, 15.21], [-2.0, 4.25, 15.21], [-2.0, 2.83, 17.22], [0.0, 7.08, 17.22], [0.0, 5.66, 19.2], [-2.0, 4.25, 19.23], [2.0, 8.48, 21.22], [-0.02, 7.09, 21.18], [0.07, 5.69, 23.18], [-1.99, 4.27, 23.24], [-0.04, 6.93, 46.77], [2.01, 8.22, 45.97], [-1.84, 8.01, 45.87], [0.15, 1.13, 46.37], [2.0, 4.2, 44.36], [-0.02, 5.8, 44.37], [3.96, 5.62, 44.24], [-2.07, 4.26, 44.06], [-0.08, 1.36, 42.23], [1.98, 2.88, 42.1], [-1.99, 2.83, 42.1], [0.08, 7.05, 42.04], [-1.95, 4.23, 40.12], [-0.02, 0.06, 40.0], [-0.02, 5.68, 40.0], [1.91, 4.23, 39.89], [-0.09, 7.07, 38.01], [-2.02, 2.89, 37.9], [1.99, 2.84, 37.89], [0.06, 1.4, 37.78], [2.06, 4.23, 35.9], [-0.02, 5.73, 35.79], [3.99, 5.68, 35.79], [-2.1, 4.23, 35.67], [-0.09, 1.4, 33.79], [1.99, 2.89, 33.68], [1.99, 8.51, 33.68], [0.06, 7.07, 33.57], [-1.95, 4.23, 31.68], [-0.02, 0.06, 31.57], [-0.02, 5.68, 31.57], [1.91, 4.23, 31.46], [-0.08, 7.08, 29.59], [-2.01, 2.9, 29.44], [1.99, 2.84, 29.47], [0.06, 1.38, 29.31], [2.04, 4.25, 27.5], [-0.02, 5.75, 27.38], [-0.0, 11.31, 27.31], [-2.06, 4.21, 27.2], [-0.07, 1.39, 25.29], [2.04, 2.89, 25.3], [1.92, 8.47, 25.22], [0.04, 7.02, 25.19]], "largest_force_eV_per_A": 0.061}, "run_times": ["structure search with the learned potential PET-MAD and D3 (80 atoms): 122 s on 16 vCPUs (Intel Xeon).", "r²SCAN+rVV10 potentials and edges of a bulk crystal in our DFT code, 2 runs (2 to 8 atoms): 4 to 6 s each on 16 vCPUs (AMD EPYC).", "HSE06 band edges of a bulk crystal in our DFT code, 2 runs (2 to 8 atoms): 6 to 21 s each on 16 vCPUs (AMD EPYC).", "r²SCAN+rVV10 relaxation of a slab in our DFT code, 3 runs (36 to 80 atoms): 41 to 129 s each on 16 vCPUs (AMD EPYC).", "r²SCAN+rVV10 single point of a slab in our DFT code, 3 runs (36 to 80 atoms): 34 to 108 s each on 16 vCPUs (AMD EPYC)."]}